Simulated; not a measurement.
{"material": "R-3c IrF₃(01-12) on P3₂21 SiO₂(10-10)", "family": "junctions of semiconductors and insulators", "design": {"substrate": "SiO2", "film": "IrF3", "fit": 1}, "method": "One abrupt interface between two stoichiometric slabs in vacuum, at 0 K, with the film strained to the substrate. Indices are on the axes of each space group's standard setting. Each crystal was relaxed beforehand in r²SCAN+rVV10 in VASP. The learned potential PET-MAD ranked its faces and endings, and with D3 chose the arrangement, and but for magnetic metals and some other magnets set the film's thinning and inner displacements and each slab's far face, which DFT holds as they are. r²SCAN+rVV10 in our DFT code (PAW, 480 eV, dipole correction) relaxed up to 6 Å on each side of the interface, and the same atoms of each slab alone, for up to three pairs of endings. The values are those of the pair whose joined cell has the lowest energy in that DFT, once their unlike far faces are allowed for. The joined cells have the same atoms, and what one far face costs more than another is taken from single points of the same method, on slabs as wide as one repeat of the ending, which have those far faces, as the potential relaxed them, under the same top. Band edges are those of the unstrained bulk crystals in HSE06, plus any spin–orbit shift, lined up by the atoms' potentials in each slab's middle, and followed to the interface along any field there. The spin–orbit shifts of IrF₃ are from r²SCAN in VASP.", "check_against_measurements": {"summary": "The valence offsets were compared with published measurements on 103 pairs, whatever face was measured, and the conduction offsets on 40, many of them derived from measured gaps. They were 0.91 and 0.93 eV off (root mean square). Half of the valence offsets were within 0.38 eV, but 19 missed by over 1 eV, and the worst by 3.9 eV. Sorted afterwards, those with a face that is said to be made neutral by a partly filled plane, or with a warning of a field, did no better than predicting no change, and those with a gap of over 6 eV were about 1.2 eV off. The work and the dipole are unchecked. About a fifth of the library was added after this comparison: most of its magnets, ordered alloys and semimetals, every crystal of over 24 atoms, and those with Pr, Nd or a noble gas.", "properties": {"valence offset": {"bar": "missed, with a mean error in a change of 0.92 eV, against a bar of 0.35 and 1.76 for predicting no change", "least_change_taken_as_resolved": "0.95 eV"}, "conduction offset": {"bar": "missed, with a mean error in a change of 0.70 eV, against a bar of 0.35 and 1.42 for predicting no change", "least_change_taken_as_resolved": "0.95 eV"}}}, "known_limit": "Our DFT code often warns that a k-mesh, which is shifted off Γ, lacks the crystal's symmetry. For 107 bulk crystals with that warning, the HSE06 gaps were within 0.1 eV of VASP's. Its effect on the slabs is untested.", "warnings": ["Nothing tests how far the two crystals would react in time, or whether this interface could be grown. Other faces, endings or oxygen contents can give very different values."], "caution": "Some of these results are doubtful; see the notes after them.", "substrate": {"formula": "SiO2", "space_group": "P3_221", "lattice_lengths_A": [4.874, 4.874, 5.383], "face": "(10-10)", "cells_in_the_ending": 1, "outer_planes_before_relaxing": "O, Si at 0.6 Å, O at 1.1 Å, O at 1.7 Å", "on_the_relaxed_bare_face": "each element's outermost atom lies at a depth of 0.0 Å for O and 0.9 Å for Si", "hse06_gap_eV": 7.86, "r2scan_rvv10_gap_without_spin_orbit_coupling_eV": 6.59, "spin_orbit_coupling_included": false, "bare_ionisation_energy_eV": null, "bare_electron_affinity_eV": null}, "film": {"formula": "IrF3", "space_group": "R-3c", "lattice_lengths_A": [4.888, 4.888, 13.604], "face": "(01-12)", "cells_in_the_ending": 1, "outer_planes_before_relaxing": "F, F₂ at 1.2 Å, Ir₂ at 1.8 Å, F₂ at 2.4 Å (the cut goes through a plane of F₂, and leaves it partly filled, with F)", "on_the_relaxed_bare_face": "each element's outermost atom lies at a depth of 0.0 Å for F and 1.7 Å for Ir", "note": "The lattice lengths are the unstrained crystal's, and the bare levels the strained film's.", "hse06_gap_eV": 3.23, "r2scan_rvv10_gap_without_spin_orbit_coupling_eV": 1.74, "spin_orbit_coupling_included": true, "bare_ionisation_energy_eV": 8.35, "bare_electron_affinity_eV": 5.12}, "fit": "1 cell of IrF₃(01-12) on 1 of SiO₂(10-10), with [2-1-10] along [1-210], in 26.2 Å² and 93 atoms; the film is strained by +0.8% and −0.3% in the plane and +0.0% along its normal", "values": {"valence_offset_eV": 2.71, "conduction_offset_eV": -1.92, "work_of_separation_J_per_m2": null, "shortest_distance_across_A": 1.67, "interface_dipole_eV": null, "alignment": "straddling (type I), with the lower conduction edge in IrF₃ and the higher valence edge in IrF₃"}, "standard_errors": {}, "definitions": {"valence_offset_eV": "The film's valence edge less the substrate's.", "conduction_offset_eV": "The film's conduction edge less the substrate's.", "work_of_separation_J_per_m2": "The energy to part the interface into two relaxed slabs, with the film still strained.", "shortest_distance_across_A": "The shortest distance between an atom of the substrate and one of the film.", "interface_dipole_eV": "How far joining raises the film's levels against the substrate's, from where a common vacuum level puts them."}, "search": ["SiO₂ ends, before relaxing and in one cell of its face, in O, Si at 0.6 Å, O at 1.1 Å, O at 1.7 Å", "IrF₃ ends, before relaxing and in one cell of its face, in F, F₂ at 1.2 Å, Ir₂ at 1.8 Å, F₂ at 2.4 Å (the cut goes through a plane of F₂, and leaves it partly filled, with F)"], "other_endings": null, "bonding": "shortest distance across 1.67 Å (F–Si, the film's atom first); contacts within 1.17 times their covalent radii and 0.7 Å of both atoms' shortest: F–Si 3.8 per nm² at 1.67 Å, Ir–O 3.8 per nm² at 1.97 Å", "structure": {"cell_A": [[4.874, 0.0, 0.0], [0.0, 5.383, 0.0], [0.0, 0.0, 56.0]], "symbols": "O O Si Si O O O Si O O O Si Si O O O Si O O O Si Si O O O Si O O O Si Si O O O Si O O O Si Si O O O Si O F F F Ir Ir F F F F F F Ir Ir F F F F F F Ir Ir F F F F F F Ir Ir F F F F F F Ir Ir F F F F F F Ir Ir F F F", "substrate_atoms": 45, "positions_from_the_learned_potential_A": [[0.98, 3.95, 6.75], [2.75, 0.76, 6.99], [3.84, 1.58, 7.76], [1.47, 5.16, 7.54], [0.41, 1.03, 7.85], [3.56, 2.8, 8.7], [1.97, 4.86, 9.1], [2.64, 3.59, 9.8], [1.63, 2.47, 10.37], [3.57, 4.16, 10.99], [4.53, 1.18, 11.51], [1.13, 1.8, 11.75], [3.57, 0.0, 12.05], [2.09, 0.6, 12.28], [1.11, 2.98, 12.85], [4.11, 4.78, 13.45], [0.17, 3.59, 14.01], [4.11, 2.4, 14.58], [1.11, 4.19, 15.18], [2.09, 1.19, 15.75], [3.57, 1.79, 15.98], [1.13, 0.0, 16.27], [4.53, 0.6, 16.5], [3.54, 2.98, 17.07], [1.67, 4.78, 17.67], [2.61, 3.59, 18.24], [1.67, 2.4, 18.8], [3.54, 4.19, 19.4], [4.53, 1.19, 19.97], [1.13, 1.79, 20.2], [3.57, 0.0, 20.5], [2.09, 0.6, 20.72], [1.11, 2.98, 21.29], [4.1, 4.77, 21.89], [0.2, 3.61, 22.46], [4.18, 2.41, 23.08], [1.16, 4.28, 23.57], [2.2, 1.19, 24.39], [3.68, 1.83, 24.5], [1.2, 5.36, 24.76], [4.64, 0.65, 25.03], [3.71, 3.09, 25.53], [1.62, 4.58, 26.12], [2.78, 3.64, 26.72], [2.44, 2.45, 27.68], [2.72, 4.85, 49.25], [0.28, 4.2, 48.23], [1.1, 1.51, 48.25], [1.89, 5.17, 47.56], [4.35, 2.49, 47.56], [3.54, 0.74, 46.93], [2.67, 3.43, 46.93], [0.24, 2.74, 45.75], [0.98, 0.06, 45.74], [2.6, 2.02, 44.58], [3.45, 4.71, 44.59], [4.24, 2.98, 43.95], [1.81, 0.29, 43.94], [1.01, 3.95, 43.3], [0.17, 1.26, 43.29], [2.68, 0.51, 42.14], [3.37, 3.22, 42.14], [0.16, 5.16, 40.97], [1.02, 2.47, 40.97], [1.81, 0.73, 40.34], [4.24, 3.42, 40.34], [3.45, 1.7, 39.7], [2.61, 4.39, 39.7], [0.24, 3.64, 38.55], [0.94, 0.96, 38.55], [2.59, 2.91, 37.38], [3.46, 0.22, 37.38], [4.24, 3.86, 36.75], [1.81, 1.17, 36.75], [1.01, 4.82, 36.11], [0.17, 2.14, 36.11], [2.68, 1.38, 34.95], [3.37, 4.09, 34.95], [0.16, 0.65, 33.78], [1.02, 3.35, 33.78], [1.81, 1.61, 33.15], [4.23, 4.31, 33.15], [3.45, 2.58, 32.51], [2.59, 5.27, 32.51], [0.19, 4.61, 31.33], [0.98, 1.83, 31.35], [2.61, 3.85, 30.16], [3.49, 1.17, 30.1], [4.27, 4.79, 29.52], [1.82, 2.12, 29.51], [1.05, 0.36, 28.86], [0.15, 3.04, 28.92], [3.65, 4.82, 27.52]], "relaxed_positions_A": [[0.98, 3.95, 6.75], [2.75, 0.76, 6.99], [3.84, 1.58, 7.76], [1.47, 5.16, 7.54], [0.41, 1.03, 7.85], [3.56, 2.8, 8.7], [1.97, 4.86, 9.1], [2.64, 3.59, 9.8], [1.63, 2.47, 10.37], [3.57, 4.16, 10.99], [4.53, 1.18, 11.51], [1.13, 1.8, 11.75], [3.57, 0.0, 12.05], [2.09, 0.6, 12.28], [1.11, 2.98, 12.85], [4.11, 4.78, 13.45], [0.17, 3.59, 14.01], [4.11, 2.4, 14.58], [1.11, 4.19, 15.18], [2.09, 1.19, 15.75], [3.57, 1.79, 15.98], [1.13, 0.0, 16.27], [4.53, 0.6, 16.5], [3.54, 2.98, 17.07], [1.67, 4.78, 17.67], [2.61, 3.59, 18.24], [1.67, 2.4, 18.8], [3.54, 4.19, 19.4], [4.53, 1.19, 19.97], [1.13, 1.79, 20.2], [3.57, 0.0, 20.5], [2.09, 0.6, 20.72], [1.11, 2.98, 21.29], [4.1, 4.77, 21.89], [0.19, 3.61, 22.46], [4.18, 2.4, 23.07], [1.15, 4.27, 23.58], [2.2, 1.19, 24.39], [3.68, 1.83, 24.5], [1.2, 5.36, 24.77], [4.64, 0.65, 25.03], [3.71, 3.1, 25.5], [1.62, 4.57, 26.12], [2.78, 3.63, 26.72], [2.46, 2.42, 27.66], [2.72, 4.88, 49.23], [0.27, 4.23, 48.21], [1.09, 1.54, 48.23], [1.89, 5.2, 47.54], [4.34, 2.52, 47.54], [3.53, 0.77, 46.91], [2.66, 3.46, 46.91], [0.24, 2.77, 45.73], [0.97, 0.09, 45.72], [2.59, 2.05, 44.56], [3.44, 4.74, 44.57], [4.23, 3.01, 43.93], [1.8, 0.32, 43.92], [1.01, 3.98, 43.28], [0.16, 1.29, 43.27], [2.67, 0.54, 42.12], [3.37, 3.25, 42.12], [0.15, 5.19, 40.95], [1.01, 2.5, 40.95], [1.8, 0.77, 40.32], [4.24, 3.46, 40.32], [3.44, 1.73, 39.68], [2.6, 4.42, 39.68], [0.23, 3.67, 38.53], [0.93, 0.99, 38.53], [2.59, 2.94, 37.36], [3.45, 0.25, 37.36], [4.24, 3.89, 36.73], [1.8, 1.2, 36.73], [1.01, 4.86, 36.09], [0.16, 2.17, 36.09], [2.67, 1.42, 34.93], [3.37, 4.12, 34.93], [0.15, 0.69, 33.76], [1.01, 3.38, 33.76], [1.8, 1.64, 33.13], [4.23, 4.34, 33.13], [3.44, 2.6, 32.5], [2.58, 5.29, 32.5], [0.2, 4.61, 31.32], [0.96, 1.83, 31.34], [2.6, 3.83, 30.15], [3.47, 1.14, 30.11], [4.27, 4.77, 29.51], [1.81, 2.1, 29.5], [1.03, 0.35, 28.85], [0.16, 3.03, 28.89], [3.65, 4.8, 27.53]], "largest_force_eV_per_A": 0.059}, "notes_on_the_results": {"warnings": ["Alone, the slab of IrF₃ has states deep in its gap, as a face that isn't fully reconstructed does. Its bare levels, the dipole and the work may therefore be far from a real surface's, and so may the line-up where the crystals hardly bond.", "The comparison with measurements ranked the pairs of endings by their works of separation less the learned potential's costs of cutting their faces, and wasn't repeated with this ranking."], "why_null": "Values of bare_ionisation_energy_eV, bare_electron_affinity_eV, work_of_separation_J_per_m2, interface_dipole_eV and other_endings that aren't known to be sound are left out."}, "run_times": ["structure search with the learned potential PET-MAD and D3 (93 atoms): 284 s on 16 vCPUs (AMD EPYC).", "r²SCAN+rVV10 potentials and edges of a bulk crystal in our DFT code, 2 runs (8 to 9 atoms): 5 to 8 s each on 16 vCPUs (AMD EPYC).", "HSE06 band edges of a bulk crystal in our DFT code, 2 runs (8 to 9 atoms): 9 to 16 s each on 16 vCPUs (AMD EPYC).", "r²SCAN+rVV10 relaxation of a slab in our DFT code, 5 runs (45 to 93 atoms): 45 to 251 s each on 16 vCPUs (AMD EPYC, Intel Xeon).", "r²SCAN+rVV10 single point of a slab in our DFT code, 5 runs (45 to 93 atoms): 12 to 65 s each on 16 vCPUs (AMD EPYC).", "r²SCAN+rVV10 single points of two or three slabs that differ in their far faces, for the ranking, in our DFT code (45 to 54 atoms): 67 s on 16 vCPUs (Intel Xeon).", "HSE06 band edges of SiO₂, at listed points and over the zone, in our DFT code (9 atoms): 8 s on 16 vCPUs (AMD EPYC).", "HSE06 band edges of IrF₃, at listed points and over the zone, in our DFT code (8 atoms): 14 s on 16 vCPUs (Intel Xeon)."]}